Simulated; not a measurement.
{"property": "how strain changes a point defect's energies", "host": "polar Hf0.5Zr0.5O2 with its cations ordered", "formula": "HfZrO4", "defect": "a vacancy of O paired with a vacancy of O", "symbol": "v_O–v_O", "method": "Plane-wave PAW DFT, in a supercell of 144 sites with one k-point away from Γ, Gaussian smearing of 0.01 eV and no symmetry, at 0 K and without vibrations, dispersion or spin–orbit coupling. Each charge starts from its own lowest site, structure and spin, which a search of many sites, rebonded shapes and random moves had found in r²SCAN and HSE06, without strain and with an older build. HSE06 relaxed the atoms to 0.005 eV/Å without strain, and to 0.01 at each strain of the series. DD-r²SCAN and r²SCAN each moved the atoms again, without strain. Each method has its own lattice and elastic constants, and its cutoff's middle is 510 eV in HSE06, 570 eV in DD-r²SCAN and 570 eV in r²SCAN. DD-r²SCAN is a dielectric-dependent global hybrid on r²SCAN, whose 20.5% of exact exchange is the inverse of r²SCAN's optical permittivity. Each relaxed cell was searched for lower electronic states, with an open shell's net spin held. A strained one starts from the unstrained structure and magnetic order, so another form may come lower under strain. Dipoles come from the stress less the perfect supercell's, averaged over the defect's own symmetry. Charged formation energies have Kumagai and Oba's correction, with r²SCAN's static permittivity and its slope in the strain. Their dipoles take the band edge's own slope, in place of the program's estimated offset.", "known_error": "Against measurements, and as a share of their mean size, HSE06 missed the volumes of 12 dopants in Si, Ge, GaAs and diamond by 20% on average, the pressure shifts of 16 levels in Si, Ge, GaAs and InP by 19%, and the traceless dipoles of 6 defects in Si and diamond by 26%, with every clear sign right. Most of those levels' shifts are largely the band's own. No other host was checked, and so no oxide or nitride.", "definitions": "Strain and stress are positive in tension. The conventional cell's a lies along x and its b in the plane of x and y, and tensors are listed as xx, yy, zz, yz, xz and xy. The elastic dipole is minus the formation energy's slope in the strain, with the atoms' chemical potentials fixed. The relaxation volume is that energy's slope in the pressure, where 1 Å³ is 6.24 meV/GPa. It's the crystal's change of volume at a fixed number of sites. An atom's listed neighbours are only its nearest, and may leave out bonds that are over about a tenth longer. So these volumes and the series leave out the new site that a vacancy's atom may take elsewhere, which its formation volume and enthalpy would include. A charged defect's values depend on where its electrons go, and have the Fermi level tied to the valence band's top unless they name the conduction band. Where a strain splits either edge, dipoles and slopes take its mean, while the series takes the highest valence state and the lowest conduction one. Under biaxial strain the crystal is a film on the named plane with a free face, and under uniaxial stress a bar along the named direction with free sides, both by linear elasticity. The values hold only for the printed form and its copies under the host's symmetry. Any form on an unlike site or along an unlike bond wasn't strained, though it can lie close in energy and have slopes of the other sign.", "notes": ["At the charge +4: In the search this pair lay above its separated parts at every Fermi level, so it isn't bound, and would last only while they can't move.", "By the search it can also take the charge -4, at which it wasn't strained.", "All the methods share a supercell and k-point that needn't have the host's symmetry. Where an unpaired electron has nearly equal orbitals to choose from, that can pick one or turn the dipole.", "In HSE06 the correction for the charge's images gives +3 Å³ of the relaxation volume of the charge +4, which is less sure for that."], "host_crystal": {"space_group": "Pc", "a_b_c_Å": {"HSE06": [5.256, 5.046, 5.072], "DD-r²SCAN": [5.242, 5.034, 5.059], "r²SCAN": [5.265, 5.051, 5.078]}, "β_in_HSE06_degrees": 90.2, "volume_per_atom_Å3": {"HSE06": 11.21, "DD-r²SCAN": 11.13, "r²SCAN": 11.25}, "bulk_modulus_GPa": {"HSE06": 215, "DD-r²SCAN": 227, "r²SCAN": 214}, "elastic_constants_in_HSE06_GPa": {"C11": 370, "C12": 141, "C13": 105, "C22": 415, "C23": 132, "C25": 3, "C33": 406, "C35": 3, "C44": 95, "C46": -2, "C55": 88, "C66": 130}, "band_gap_eV": {"HSE06": 5.63, "DD-r²SCAN": 6.36, "r²SCAN": 4.47}, "gap_under_pressure_meV_per_GPa": {"HSE06": 10.9, "DD-r²SCAN": 13.5, "r²SCAN": 13.0}, "dipole_to_add_per_unit_charge_for_the_conduction_band_in_HSE06_eV": [-0.3, 3.6, 4.3, 0.0, 0.6, 0.0]}, "states": [{"charge": 4, "net_spin_μB": 0, "structure_in_HSE06": {"point_group_within_0.1_Å": "1", "in_words": "One O lies between the sites, with 2 Hf at 2.15 to 2.21 Å, 1 Zr at 2.19 Å and 1 O at 2.60 Å. A site of O, which in the perfect crystal has 3 neighbours at a mean 2.10 Å, is empty, with 1 Hf at 2.13 Å and 2 Zr at 2.17 to 2.22 Å from its middle. A site of O, which in the perfect crystal has 3 neighbours at a mean 2.10 Å, is empty, with 1 Hf at 2.17 Å, 1 Zr at 2.21 Å and 1 Zr at 2.38 Å from its middle. A site of O, which in the perfect crystal has 3 neighbours at a mean 2.11 Å, is empty, with 1 Hf at 2.10 Å, 1 Hf at 2.28 Å and 1 Zr at 2.34 Å from its middle. The host's other largest moves are O by 0.47 Å, O by 0.40 Å, O by 0.38 Å and O by 0.33 Å.", "nearest_atoms_Å": ["O -0.20 -0.10 -0.02", "Hf 0.81 1.58 -0.92", "Hf -1.85 -1.27 -0.90", "Zr -2.08 1.58 1.69", "Zr 0.51 -1.40 1.59", "O 2.13 2.50 0.35", "O 2.27 0.33 -1.69", "O -3.50 0.31 0.74", "Zr 0.67 -1.30 -3.64", "Zr 3.37 1.51 1.73", "O -0.19 -0.05 2.98", "O -0.60 -2.64 0.35"]}, "Bader_charges_and_volumes_in_HSE06": "O -1.43 e and 15.7 Å³; the perfect host's Hf +2.78 e and 9.7 Å³; the perfect host's O -1.38 e and 11.9 Å³; the perfect host's Zr +2.74 e and 9.8 Å³", "elastic_dipole_eV": {"HSE06": [-2.0, -1.2, 2.0, 5.3, -0.5, 2.3], "DD-r²SCAN": [-3.0, -1.4, 1.9, 5.2, -0.7, 2.4], "r²SCAN": [-1.7, -0.7, 1.9, 5.1, -0.5, 2.0]}, "relaxation_volume_Å3": {"HSE06": -0.3, "DD-r²SCAN": -0.6, "r²SCAN": -0.1}, "relaxation_volume_with_the_Fermi_level_at_the_conduction_band_Å3": {"HSE06": 6.7, "DD-r²SCAN": 8.1, "r²SCAN": 8.2}, "slopes_of_the_formation_energy": {"meV_per_%_of_biaxial_strain": {"(0 0 1)": {"HSE06": 44, "DD-r²SCAN": 55, "r²SCAN": 35}}, "meV_per_%_of_strain_under_uniaxial_stress": {"[1 0 0]": {"HSE06": 19, "DD-r²SCAN": 29, "r²SCAN": 19}}}}, {"charge": 2, "net_spin_μB": 0, "structure_in_HSE06": {"point_group_within_0.1_Å": "1", "in_words": "A site of O, which in the perfect crystal has 4 neighbours at a mean 2.19 Å, is empty, with 1 Hf at 1.93 Å, 2 Zr at 2.19 to 2.25 Å and 1 Hf at 2.20 Å from its middle. A site of O, which in the perfect crystal has 3 neighbours at a mean 2.11 Å, is empty, with 2 Hf at 2.26 to 2.35 Å and 1 Zr at 2.35 Å from its middle. The host's other largest moves are O by 0.58 Å, O by 0.34 Å and O by 0.32 Å.", "nearest_atoms_Å": ["Hf 1.15 -0.52 -0.07", "Zr 0.83 -2.75 2.28", "Hf -1.45 -2.70 -0.26", "O -0.43 3.37 -1.51", "Zr -1.78 -0.32 2.26", "O -0.70 1.07 1.08", "Hf -1.69 2.40 -0.20", "Zr 0.89 2.44 -2.98", "O 2.58 0.77 -1.00"]}, "elastic_dipole_eV": {"HSE06": [-2.1, -4.4, -2.2, -1.4, -0.5, -4.5], "DD-r²SCAN": [-3.0, -4.7, -2.3, -1.4, -0.1, -4.4], "r²SCAN": [-2.3, -4.0, -2.2, -1.4, -0.4, -4.2]}, "relaxation_volume_Å3": {"HSE06": -2.1, "DD-r²SCAN": -2.3, "r²SCAN": -2.1}, "relaxation_volume_with_the_Fermi_level_at_the_conduction_band_Å3": {"HSE06": 1.4, "DD-r²SCAN": 2.0, "r²SCAN": 2.1}, "slopes_of_the_formation_energy": {"meV_per_%_of_biaxial_strain": {"(0 0 1)": {"HSE06": 52, "DD-r²SCAN": 63, "r²SCAN": 50}}, "meV_per_%_of_strain_under_uniaxial_stress": {"[1 0 0]": {"HSE06": 5, "DD-r²SCAN": 12, "r²SCAN": 7}}}}, {"charge": 1, "net_spin_μB": 1, "structure_in_HSE06": {"point_group_within_0.04_Å": "1", "in_words": "A site of O, which in the perfect crystal has 4 neighbours at a mean 2.19 Å, is empty, with 1 Zr at 2.06 Å, 1 Hf at 2.11 Å, 1 Zr at 2.23 Å and 1 Hf at 2.34 Å from its middle. A site of O, which in the perfect crystal has 3 neighbours at a mean 2.10 Å, is empty, with 2 Zr at 2.15 to 2.25 Å and 1 Hf at 2.23 Å from its middle. The largest moments, in μB, are 0.27 on Zr, 0.20 on Hf and 0.18 on Zr.", "nearest_atoms_Å": ["Zr -1.07 -2.11 -0.27", "Hf -0.81 0.19 2.20", "Zr -1.16 2.98 -0.25", "Hf -0.81 0.14 -2.89", "Zr 1.58 0.18 -0.19", "Hf 1.88 -2.23 2.31"]}, "elastic_dipole_eV": {"HSE06": [-2.2, -5.7, -4.7, 0.4, 2.9, -2.4], "DD-r²SCAN": [-2.1, -6.0, -5.0, 0.2, 2.9, -2.3], "r²SCAN": [-2.1, -5.7, -4.9, 0.3, 2.8, -2.2]}, "relaxation_volume_Å3": {"HSE06": -3.0, "DD-r²SCAN": -3.0, "r²SCAN": -3.1}, "relaxation_volume_with_the_Fermi_level_at_the_conduction_band_Å3": {"HSE06": -1.3, "DD-r²SCAN": -0.9, "r²SCAN": -1.0}, "slopes_of_the_formation_energy": {"meV_per_%_of_biaxial_strain": {"(0 0 1)": {"HSE06": 52, "DD-r²SCAN": 51, "r²SCAN": 48}}, "meV_per_%_of_strain_under_uniaxial_stress": {"[1 0 0]": {"HSE06": -2, "DD-r²SCAN": -7, "r²SCAN": -6}}}}, {"charge": 0, "net_spin_μB": 0, "structure_in_HSE06": {"point_group_within_0.1_Å": "1", "in_words": "A site of O, which in the perfect crystal has 4 neighbours at a mean 2.19 Å, is empty, with 2 Hf at 2.10 to 2.22 Å and 2 Zr at 2.11 to 2.24 Å from its middle. A site of O, which in the perfect crystal has 4 neighbours at a mean 2.19 Å, is empty, with 2 Hf at 2.10 to 2.22 Å, 1 Zr at 2.12 Å and 1 Zr at 2.31 Å from its middle.", "nearest_atoms_Å": ["Hf 2.68 -1.17 -1.26", "Hf 0.07 1.17 -1.24", "Zr 2.38 1.17 1.23", "Zr -0.26 -1.18 1.23", "Hf -2.54 -1.18 -1.25", "Zr -2.92 1.22 1.29"]}, "elastic_dipole_eV": {"HSE06": [-3.7, -3.3, -8.6, 0.2, -1.2, -0.5], "DD-r²SCAN": [-3.6, -3.2, -8.9, 0.2, -1.1, -0.5], "r²SCAN": [-3.8, -3.2, -9.1, 0.2, -1.1, -0.5]}, "relaxation_volume_Å3": {"HSE06": -3.9, "DD-r²SCAN": -3.8, "r²SCAN": -4.1}, "slopes_of_the_formation_energy": {"meV_per_%_of_biaxial_strain": {"(0 0 1)": {"HSE06": 19, "DD-r²SCAN": 14, "r²SCAN": 15}}, "meV_per_%_of_strain_under_uniaxial_stress": {"[1 0 0]": {"HSE06": 14, "DD-r²SCAN": 11, "r²SCAN": 13}}}}, {"charge": -2, "net_spin_μB": 0, "structure_in_HSE06": {"point_group_within_0.1_Å": "1", "in_words": "A site of O, which in the perfect crystal has 3 neighbours at a mean 2.11 Å, is empty, with 1 Zr at 1.68 Å, 1 Hf at 1.94 Å and 1 Hf at 2.16 Å from its middle. A site of O, which in the perfect crystal has 4 neighbours at a mean 2.19 Å, is empty, with 1 Zr at 1.91 Å, 2 Hf at 2.12 to 2.26 Å and 1 Zr at 2.17 Å from its middle. The host's other largest moves are Zr by 0.52 Å and O by 0.36 Å.", "nearest_atoms_Å": ["Zr 0.92 -1.97 -1.19", "Zr -1.54 0.35 -1.41", "Hf 1.17 0.26 1.00", "Hf -1.43 2.70 0.93", "Hf -1.39 -2.35 1.07", "Zr 0.88 2.66 -1.49", "O 2.73 -0.86 0.07"]}, "elastic_dipole_eV": {"HSE06": [-7.6, 4.5, 3.3, -0.5, -5.4, -2.3], "DD-r²SCAN": [-7.2, 5.1, 4.0, -1.0, -5.8, -2.3], "r²SCAN": [-7.1, 4.9, 3.8, -0.9, -5.6, -2.4]}, "relaxation_volume_Å3": {"HSE06": -0.3, "DD-r²SCAN": 0.3, "r²SCAN": 0.2}, "relaxation_volume_with_the_Fermi_level_at_the_conduction_band_Å3": {"HSE06": -3.8, "DD-r²SCAN": -4.0, "r²SCAN": -4.0}, "slopes_of_the_formation_energy": {"meV_per_%_of_biaxial_strain": {"(0 0 1)": {"HSE06": 49, "DD-r²SCAN": 44, "r²SCAN": 45}}, "meV_per_%_of_strain_under_uniaxial_stress": {"[1 0 0]": {"HSE06": 95, "DD-r²SCAN": 95, "r²SCAN": 93}}}}], "levels": [{"transition": "(+4/+2)", "notes": ["These charges' lowest forms are different centres, on unlike sites, along unlike axes or with their parts exchanged. So this level and its shifts hold only if the defect can move from one to the other."], "above_the_valence_band_eV": {"HSE06": 3.71, "DD-r²SCAN": 4.08, "r²SCAN": 2.91}, "growth_of_its_distance_from_the_valence_band_meV_per_GPa": {"HSE06": -6, "DD-r²SCAN": -5, "r²SCAN": -6}, "growth_of_its_distance_from_the_conduction_band_meV_per_GPa": {"HSE06": 16, "DD-r²SCAN": 19, "r²SCAN": 19}}, {"transition": "(+2/+1)", "notes": ["These charges' lowest forms are different centres, on unlike sites, along unlike axes or with their parts exchanged. So this level and its shifts hold only if the defect can move from one to the other."], "above_the_valence_band_eV": {"HSE06": 3.84, "DD-r²SCAN": 4.15, "r²SCAN": 3.01}, "growth_of_its_distance_from_the_valence_band_meV_per_GPa": {"HSE06": -6, "DD-r²SCAN": -5, "r²SCAN": -6}, "growth_of_its_distance_from_the_conduction_band_meV_per_GPa": {"HSE06": 17, "DD-r²SCAN": 18, "r²SCAN": 19}}, {"transition": "(+1/0)", "notes": ["These charges' lowest forms are different centres, on unlike sites, along unlike axes or with their parts exchanged. So this level and its shifts hold only if the defect can move from one to the other."], "above_the_valence_band_eV": {"HSE06": 3.91, "DD-r²SCAN": 4.34, "r²SCAN": 3.15}, "growth_of_its_distance_from_the_valence_band_meV_per_GPa": {"HSE06": -5, "DD-r²SCAN": -5, "r²SCAN": -6}, "growth_of_its_distance_from_the_conduction_band_meV_per_GPa": {"HSE06": 16, "DD-r²SCAN": 18, "r²SCAN": 19}}, {"transition": "(0/-2)", "notes": ["These charges' lowest forms are different centres, on unlike sites, along unlike axes or with their parts exchanged. So this level and its shifts hold only if the defect can move from one to the other."], "above_the_valence_band_eV": {"HSE06": 4.96, "DD-r²SCAN": 5.39, "r²SCAN": 4.13}, "growth_of_its_distance_from_the_valence_band_meV_per_GPa": {"HSE06": 11, "DD-r²SCAN": 13, "r²SCAN": 13}, "growth_of_its_distance_from_the_conduction_band_meV_per_GPa": {"HSE06": 0, "DD-r²SCAN": 1, "r²SCAN": 0}}], "agreement_of_the_methods": "Each of the defect's volumes and slopes has 3 methods. Of the 23 that aren't close to zero, they agree on every sign, and their range is a median 16% of the largest size. They agree on the order of the charges' volumes.", "series_in_HSE06": {"hydrostatic_pressure": {"volume_change_%": [-1.5, 0.0, 1.5], "pressure_GPa": [3.38, 0.0, -3.06], "band_gap_eV": [5.668, 5.627, 5.598], "charge_+4": {"change_in_formation_energy_meV": [-16, 0, -11], "the_same_at_the_conduction_band_meV": [149, 0, -126], "mean_distance_from_an_empty_site_of_O_to_its_neighbours_less_any_that_has_left_its_site_Å": [2.208, 2.223, 2.239]}, "charge_+2": {"change_in_formation_energy_meV": [-54, 0, 23], "the_same_at_the_conduction_band_meV": [28, 0, -35], "mean_distance_from_an_empty_site_of_O_to_its_neighbours_Å": [2.207, 2.232, 2.255]}, "charge_+1": {"change_in_formation_energy_meV": [-70, 0, 54], "the_same_at_the_conduction_band_meV": [-29, 0, 25], "mean_distance_from_an_empty_site_of_O_to_its_neighbours_Å": [2.181, 2.196, 2.213]}, "charge_0": {"change_in_formation_energy_meV": [-86, 0, 71], "mean_distance_from_an_empty_site_of_O_to_its_neighbours_Å": [2.159, 2.177, 2.194]}, "charge_-2": {"change_in_formation_energy_meV": [-8, 0, 11], "mean_distance_from_an_empty_site_of_O_to_its_neighbours_Å": [2.01, 2.022, 2.034]}, "(+4/+2)_between_different_centres_above_the_valence_band_eV": [3.686, 3.705, 3.722], "(+2/+1)_between_different_centres_above_the_valence_band_eV": [3.824, 3.84, 3.871], "(+1/0)_between_different_centres_above_the_valence_band_eV": [3.893, 3.909, 3.926], "(0/-2)_between_different_centres_above_the_valence_band_eV": [4.998, 4.959, 4.929]}, "biaxial_strain_on_(0 0 1)": {"strain_%": [-2.0, -1.0, 0.0, 1.0, 2.0], "stress_GPa": [-10.21, -4.89, 0.0, 4.36, 8.01], "volume_change_per_unit_strain": 1.42, "band_gap_eV": [5.648, 5.638, 5.627, 5.625, 5.643], "rise_of_the_valence_top_beyond_its_mean_slope_meV": [0, -1, 0, -4, -19], "charge_+4": {"change_in_formation_energy_meV": [-129, -58, 0, 22, -6], "the_same_at_the_conduction_band_meV": [-44, -12, 0, 15, 59], "mean_distance_from_an_empty_site_of_O_to_its_neighbours_less_any_that_has_left_its_site_Å": [2.19, 2.206, 2.223, 2.239, 2.255]}, "charge_+2": {"change_in_formation_energy_meV": [-188, -75, 0, 22, -14], "the_same_at_the_conduction_band_meV": [-145, -53, 0, 19, 18], "mean_distance_from_an_empty_site_of_O_to_its_neighbours_Å": [2.184, 2.204, 2.232, 2.256, 2.277]}, "charge_+1": {"change_in_formation_energy_meV": [-157, -66, 0, 38, 51], "the_same_at_the_conduction_band_meV": [-136, -55, 0, 36, 67], "mean_distance_from_an_empty_site_of_O_to_its_neighbours_Å": [2.165, 2.181, 2.196, 2.212, 2.226]}, "charge_0": {"change_in_formation_energy_meV": [-94, -32, 0, 8, 2], "mean_distance_from_an_empty_site_of_O_to_its_neighbours_Å": [2.144, 2.16, 2.177, 2.194, 2.21]}, "charge_-2": {"change_in_formation_energy_meV": [-194, -71, 0, 40, 69], "mean_distance_from_an_empty_site_of_O_to_its_neighbours_Å": [1.995, 2.008, 2.022, 2.035, 2.047]}, "(+4/+2)_between_different_centres_above_the_valence_band_eV": [3.676, 3.697, 3.705, 3.706, 3.701], "(+2/+1)_between_different_centres_above_the_valence_band_eV": [3.87, 3.849, 3.84, 3.856, 3.905], "(+1/0)_between_different_centres_above_the_valence_band_eV": [3.972, 3.943, 3.909, 3.879, 3.86], "notes": ["At +2%, the two levels of the charge +1 are in reverse order, so these forms give it no stable range there, though another of its centres might."], "(0/-2)_between_different_centres_above_the_valence_band_eV": [4.909, 4.939, 4.959, 4.975, 4.993]}, "uniaxial_stress_along_[1 0 0]": {"strain_%": [-1.0, 0.0, 1.0], "stress_GPa": [-3.24, 0.0, 2.98], "volume_change_per_unit_strain": 0.55, "band_gap_eV": [5.607, 5.627, 5.648], "charge_+4": {"change_in_formation_energy_meV": [-30, 0, 17], "the_same_at_the_conduction_band_meV": [-109, 0, 102], "mean_distance_from_an_empty_site_of_O_to_its_neighbours_less_any_that_has_left_its_site_Å": [2.215, 2.223, 2.23]}, "charge_+2": {"change_in_formation_energy_meV": [-13, 0, -5], "the_same_at_the_conduction_band_meV": [-52, 0, 37], "mean_distance_from_an_empty_site_of_O_to_its_neighbours_Å": [2.216, 2.232, 2.244]}, "charge_+1": {"change_in_formation_energy_meV": [-2, 0, -5], "the_same_at_the_conduction_band_meV": [-22, 0, 16], "mean_distance_from_an_empty_site_of_O_to_its_neighbours_Å": [2.191, 2.196, 2.203]}, "charge_0": {"change_in_formation_energy_meV": [-17, 0, 10], "mean_distance_from_an_empty_site_of_O_to_its_neighbours_Å": [2.171, 2.177, 2.184]}, "charge_-2": {"change_in_formation_energy_meV": [-105, 0, 89], "mean_distance_from_an_empty_site_of_O_to_its_neighbours_Å": [2.015, 2.022, 2.029]}, "(+4/+2)_between_different_centres_above_the_valence_band_eV": [3.714, 3.705, 3.694], "(+2/+1)_between_different_centres_above_the_valence_band_eV": [3.85, 3.84, 3.84], "(+1/0)_between_different_centres_above_the_valence_band_eV": [3.894, 3.909, 3.925], "(0/-2)_between_different_centres_above_the_valence_band_eV": [4.915, 4.959, 4.998]}}, "run_times": ["HSE06 relaxation and search for lower states of the perfect supercell, in the DFT code (144 atoms): 38 s on one H100.", "HSE06 relaxation and search for lower states, in the DFT code, 5 runs (142 atoms): 42 to 50 s each on one H200.", "HSE06 relaxations and searches for lower states under strain of the perfect supercell, in the DFT code, 2 runs (144 atoms): 71 to 140 s each on one H200.", "HSE06 relaxations and searches for lower states under strain of the perfect supercell, in the DFT code (144 atoms): 72 s on one H100.", "HSE06 relaxations and searches for lower states under strain, in the DFT code, 2 runs (142 atoms): 241 to 250 s each on one H200.", "HSE06 relaxations and searches for lower states under strain, in the DFT code, 3 runs (142 atoms): 289 to 319 s each on one H100.", "DD-r²SCAN relaxation and search for lower states of the perfect supercell, in the DFT code (144 atoms): 51 s on one H100.", "DD-r²SCAN relaxation and search for lower states, in the DFT code, 2 runs (142 atoms): 50 to 63 s each on one H100.", "DD-r²SCAN relaxation and search for lower states, in the DFT code, 3 runs (142 atoms): 58 to 74 s each on one H200.", "r²SCAN relaxation and search for lower states of the perfect supercell, in the DFT code (144 atoms): 185 s on 8 vCPUs (AMD EPYC).", "r²SCAN relaxation and search for lower states, in the DFT code, 5 runs (142 atoms): 238 to 725 s each on 8 vCPUs (AMD EPYC)."]}